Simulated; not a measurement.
{"formula": "GdCmZr2O7", "space_group": "Imma", "property": "magnetic ground state among collinear orders", "method": {"name": "r²SCAN", "program": "dft", "known_error": "On compounds of Ce, Yb and the actinides in our tests, it told rightly whether a magnet has a net moment or is an antiferromagnet in 29 of 41, and gave moments to 30 of 43 that have no magnetic order."}, "notes": ["The moments are spins alone, and a site's is that within a sphere whose radius is about 0.4 of its atom's shortest bond.", "The values with spin–orbit coupling rest on a further run, with no atom moved and the spins started along c. All the others leave it out.", "Nearly all the compounds of Cm from which the hull is built are copies of like elements' compounds, so a missing competing phase is likelier than usual.", "The gap in r²SCAN is typically 20 to 30% too narrow, by our tests.", "With spin–orbit coupling a gap in r²SCAN is usually too narrow, so it needn't be nearer the real one than the gap without."], "caution": "Some of these results are doubtful; see the notes after them.", "values": {"magnetic_order": "antiferromagnetic", "kind_of_order_is_decided_in_this_method": true, "net_moment_μB_per_formula_unit": 0.0, "site_moments_μB": {"Gd": [6.85, -6.85], "Cm": [6.39, -6.39]}, "with_spin_orbit": {"sizes_of_spin_moments_μB": {"Gd": 6.82, "Cm": 6.21}}, "without_it_on_the_same_k_points": {"sizes_of_spin_moments_μB": {"Gd": 6.85, "Cm": 6.39}}, "list_of_orders": [{"order": "spins opposed in all of the Cm–Cm pairs at 3.75 Å, none at 6.51 Å, all of the Gd–Gd pairs at 3.76 Å and half of the Cm–Gd pairs at 3.76 Å", "energy_meV_per_magnetic_atom": -7.1}, {"order": "the ground state's order (spins opposed in all of the Cm–Cm pairs at 3.75 Å, all at 6.51 Å, all of the Gd–Gd pairs at 3.76 Å and half of the Cm–Gd pairs at 3.76 Å)", "energy_meV_per_magnetic_atom": -7.0}, {"order": "spins opposed in all of the Cm–Cm pairs at 3.75 Å, none at 6.51 Å, none of the Gd–Gd pairs at 3.76 Å and half of the Cm–Gd pairs at 3.76 Å", "energy_meV_per_magnetic_atom": -6.5}, {"order": "Cm opposed to Gd (spins opposed in none of the Cm–Cm pairs at 3.75 Å, none at 6.51 Å, none of the Gd–Gd pairs at 3.76 Å and all of the Cm–Gd pairs at 3.76 Å)", "energy_meV_per_magnetic_atom": -5.4}, {"order": "parallel spins", "energy_meV_per_magnetic_atom": 0}]}, "structure": {"cell": {"a": 7.51, "b": 7.514, "c": 10.627}, "sites": [["Gd", "4a", 0, 0, 0], ["Cm", "4c", 0.25, 0.25, 0.25], ["Zr", "4b", 0, 0, 0.5], ["Zr", "4d", 0.25, 0.25, 0.75], ["O", "4e", 0, 0.25, 0.1207], ["O", "4e", 0, 0.25, 0.4135], ["O", "4e", 0, 0.25, 0.8361], ["O", "16j", 0.2121, 0.0392, 0.6244]], "relaxed_in": "r²SCAN", "starting_structure": "a guess, made by putting other elements into another crystal's structure, with its cell estimated from like compounds, by learned potentials and a fit to DFT's volumes"}, "ground_state": {"method": "r²SCAN", "program": "dft", "energy_above_hull_meV_per_atom": 10}, "notes_on_the_results": {"notes": ["By their coarse meshes of k-points, the list's energies can be several meV off.", "Cm spins are opposed in all of the Cm–Cm pairs at 3.75 Å. Gd spins are opposed in all of the Gd–Gd pairs at 3.76 Å. The spins form alternating (110) layers, 2.7 Å apart.", "This is the lowest state found from 11 collinear starts. The list's distances and energies, per Gd or Cm atom, are from rougher runs with fewer k-points, on the structure relaxed from parallel spins. With the full k-points, and relaxed only where that promised a gain, this state lies 7.0 meV per Gd or Cm atom below parallel spins. Relaxing this order promised next to no gain, so its structure is the one to which the parallel start relaxed. The list leaves out further states, from −6.5 up."]}}